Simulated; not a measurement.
{"formula": "LaNi3Ir2", "space_group": "Cmmm", "property": "plasma frequency and Fermi velocity", "method": {"name": "r²SCAN", "program": "The DFT code and BoltzTraP2 26.3.1", "known_error": "In our tests on 28 metals, its plasma frequencies missed the measured ones by 13% in the median and were mostly too high, most of all in the magnets Fe and FeSn, at 1.7 and 2.6 times the measured."}, "notes": ["BoltzTraP2 interpolated the bands from 2392 irreducible k-points. The sums over the Fermi surface are at 300 K, without spin–orbit coupling. The plasma frequency is Drude's, unscreened. All electrons are taken to have one mean free path λ, which isn't calculated. Correlations that make electrons heavier are left out."], "structure": {"cell": {"a": 5.268, "b": 8.747, "c": 4.008}, "sites": [["La", "2a", 0, 0, 0], ["Ni", "2c", 0.5, 0, 0.5], ["Ni", "4i", 0, 0.3422, 0], ["Ir", "4f", 0.25, 0.25, 0.5]], "relaxed_in": "r²SCAN", "starting_structure": "a guess, made by putting other elements into another crystal's structure, and relaxing or resizing it with learned potentials"}, "values": {"plasma_frequency_eV": 3.94, "rms_fermi_velocity_1e5_m_per_s": 3.38, "resistivity_times_mean_free_path_1e-16_ohm_m2": 11.8, "lowest_plasma_frequency_eV": 3.54, "highest_plasma_frequency_eV": 4.41, "resistivity_times_mean_free_path_along_best_axis_1e-16_ohm_m2": 10.2, "resistivity_times_mean_free_path_along_worst_axis_1e-16_ohm_m2": 14.0}, "ground_state": {"method": "r²SCAN", "program": "dft", "energy_above_hull_meV_per_atom": 14, "magnetic_order": "none"}, "notes_on_the_results": {"notes": ["The plasma frequency is 4.41 eV along a, 3.81 along c and 3.54 along b, with a root mean square of 3.94. On their own k-mesh, these sums have 0.80 states per eV and atom at the Fermi level.", "The resistivity times λ is 10.2 × 10⁻¹⁶ Ω m² along a, 11.8 along c and 14.0 along b, with a harmonic mean of 11.8.", "The remaining notes are on the crystal's structure and ground state.", "The crystal lies 14 meV per atom above another structure of this formula, one built by analogy with a form of LaIr₂Zn₃, in space group P6/mmm."]}, "run_times": {"this_property": ["r²SCAN single point with band energies, 4 runs (6 atoms, 504 k-points): from 16 s (bands at 138 k-points) to 30 s (bands at 320 k-points) on 4 vCPUs (AMD EPYC), summing to 1.7 min.", "r²SCAN single point with band energies, 4 runs (6 atoms, 504 k-points): from 6 s (bands at 360 k-points) to 13 s (bands at 1,196 k-points) on 16 vCPUs (AMD EPYC), summing to 43 s.", "BoltzTraP2, band interpolation and Boltzmann transport, 4 runs (6 atoms, 7 bands): from 6 s (138 irreducible k-points) to 34 s (2,392 irreducible k-points) on 4 vCPUs (AMD EPYC), summing to 53 s.", "Together these used 22 vCPU-minutes."]}}